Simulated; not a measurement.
{"series": "Ag clusters on Pt(111)", "what_changes": "the number of atoms", "about": "These values are gathered from the members' own records, and the series may have further members that aren't given here. A pair of members is compared in the methods that have both. The methods disagree on it if two put it in opposite orders, each by more than any stated margin, and it's otherwise too close to tell if one is within that margin. Signs are counted likewise. A percentage is null where the mean size is within the margin. Agreement between methods doesn't show that they're right.", "quantities": [{"quantity": "binding of the last atom, against a lone adatom, in eV", "methods_and_checks": ["Slab DFT in our DFT code, on the lowest flat and heaped clusters that a search with learned potentials and DFT found. Each semilocal method relaxed those, and any hybrid's or VASP's values are single points. A positive binding is a gain. One that breaks or much stretches a bond of the slab counts as reacted, and is used only where no other was found, or where most clusters react. A cluster is heaped if an atom sits on top of others, or stands over 1.2 Å above one and clearly further from the slab, so an upright one counts. Any other is called flat, and can be tilted, puckered or even three-dimensional. Either may be a saddle. This method missed our own marks against measurements. In r²SCAN+rVV10, dimers' binding on metals had a median error of 47% (0.09 eV; always guessing the measured median gives 34%), too strong in 6 of 14, with the right sign in 10 of 11 changes over 0.1 eV. Lone atoms' binding, nearly all on metals, had a median error of 26% (0.53 eV; always guessing the measured median gives 15%), too strong in 21 of 26, with the right sign in 48 of 62 changes over 0.1 eV. Whether the flat cluster of six is the lower gave the observed wetting in 50 of 59 pairs, and wrongly said 'wets' in 9 and 'does not wet' in 0, while guessing that metals alone are wetted gets 50. No nitride, silica or passivated face was among these. The search can miss a form's lowest cluster, and the slab, its mesh or a sheet's cell can be too small. A search of twice the effort from another seed, on 25 random pairs whose surface mostly stays intact, ended over 0.1 eV lower for 8 of 129 structures and as much higher for 1 (by at most 1.2 eV, or 11% of that one's binding against free atoms). It found 6 forms that the first hadn't, and missed 3. With a denser mesh (and a metal one layer thicker) or a wider sheet, the binding per atom of 12 clusters of four against free atoms moved by at most 0.09 eV (2%). Heaped less flat moved by at most 0.11 eV (10% of its mean size), but for one case whose new search missed the lowest heap, by 2.0 eV."], "members": [{"member": "2 atoms", "note": "Its own record lists doubts.", "r²SCAN+rVV10": 0.04, "RPBE": -0.03, "PBEsol": 0.08}, {"member": "3 atoms", "note": "Its own record lists doubts.", "r²SCAN+rVV10": 0.22, "RPBE": 0.06, "PBEsol": 0.27}, {"member": "4 atoms", "note": "Its own record lists doubts.", "r²SCAN+rVV10": 0.2, "RPBE": 0.03, "PBEsol": 0.24}, {"member": "5 atoms", "note": "Its own record lists doubts.", "r²SCAN+rVV10": 0.25, "RPBE": 0.08, "PBEsol": 0.29}, {"member": "6 atoms", "note": "Its own record lists doubts.", "r²SCAN+rVV10": 0.26, "RPBE": 0.08, "PBEsol": 0.29}], "agreement": {"margin": 0.05, "all methods": {"on_each_member's_sign": {"agree": 3, "disagree": 0, "too_close_to_tell": 2}, "on_each_pair's_order": {"agree": 4, "disagree": 0, "too_close_to_tell": 6}}, "RPBE against r²SCAN+rVV10": {"on_each_member's_sign": {"agree": 3, "disagree": 0, "too_close_to_tell": 2}, "on_each_pair's_order": {"agree": 4, "disagree": 0, "too_close_to_tell": 6}, "mean_difference": -0.15, "mean_absolute_difference_as_percent_of_the_mean_size": 77.3, "mean_absolute_difference_in_changes_between_members_as_percent_of_their_mean_size": 46.9}, "PBEsol against r²SCAN+rVV10": {"on_each_member's_sign": {"agree": 4, "disagree": 0, "too_close_to_tell": 1}, "on_each_pair's_order": {"agree": 4, "disagree": 0, "too_close_to_tell": 6}, "mean_difference": 0.04, "mean_absolute_difference_as_percent_of_the_mean_size": 20.6, "mean_absolute_difference_in_changes_between_members_as_percent_of_their_mean_size": 8.2}}}, {"quantity": "energy per atom over the bulk metal, in eV", "methods_and_checks": ["Slab DFT in our DFT code, on the lowest flat and heaped clusters that a search with learned potentials and DFT found. Each semilocal method relaxed those, and any hybrid's or VASP's values are single points. A positive binding is a gain. One that breaks or much stretches a bond of the slab counts as reacted, and is used only where no other was found, or where most clusters react. A cluster is heaped if an atom sits on top of others, or stands over 1.2 Å above one and clearly further from the slab, so an upright one counts. Any other is called flat, and can be tilted, puckered or even three-dimensional. Either may be a saddle. This method missed our own marks against measurements. In r²SCAN+rVV10, dimers' binding on metals had a median error of 47% (0.09 eV; always guessing the measured median gives 34%), too strong in 6 of 14, with the right sign in 10 of 11 changes over 0.1 eV. Lone atoms' binding, nearly all on metals, had a median error of 26% (0.53 eV; always guessing the measured median gives 15%), too strong in 21 of 26, with the right sign in 48 of 62 changes over 0.1 eV. Whether the flat cluster of six is the lower gave the observed wetting in 50 of 59 pairs, and wrongly said 'wets' in 9 and 'does not wet' in 0, while guessing that metals alone are wetted gets 50. No nitride, silica or passivated face was among these. The search can miss a form's lowest cluster, and the slab, its mesh or a sheet's cell can be too small. A search of twice the effort from another seed, on 25 random pairs whose surface mostly stays intact, ended over 0.1 eV lower for 8 of 129 structures and as much higher for 1 (by at most 1.2 eV, or 11% of that one's binding against free atoms). It found 6 forms that the first hadn't, and missed 3. With a denser mesh (and a metal one layer thicker) or a wider sheet, the binding per atom of 12 clusters of four against free atoms moved by at most 0.09 eV (2%). Heaped less flat moved by at most 0.11 eV (10% of its mean size), but for one case whose new search missed the lowest heap, by 2.0 eV."], "members": [{"member": "2 atoms", "note": "Its own record lists doubts.", "r²SCAN+rVV10": 0.09, "RPBE": -0.08, "PBEsol": 0.16}, {"member": "3 atoms", "note": "Its own record lists doubts.", "r²SCAN+rVV10": 0.02, "RPBE": -0.11, "PBEsol": 0.08}, {"member": "4 atoms", "note": "Its own record lists doubts.", "r²SCAN+rVV10": -0.01, "RPBE": -0.11, "PBEsol": 0.05}, {"member": "5 atoms", "note": "Its own record lists doubts.", "r²SCAN+rVV10": -0.03, "RPBE": -0.12, "PBEsol": 0.02}, {"member": "6 atoms", "note": "Its own record lists doubts.", "r²SCAN+rVV10": -0.05, "RPBE": -0.13, "PBEsol": 0.0}], "agreement": {"margin": 0.04, "all methods": {"on_each_member's_sign": {"agree": 0, "disagree": 3, "too_close_to_tell": 2}, "on_each_pair's_order": {"agree": 1, "disagree": 0, "too_close_to_tell": 9}}, "RPBE against r²SCAN+rVV10": {"on_each_member's_sign": {"agree": 1, "disagree": 1, "too_close_to_tell": 3}, "on_each_pair's_order": {"agree": 1, "disagree": 0, "too_close_to_tell": 9}, "mean_difference": -0.114, "mean_absolute_difference_as_percent_of_the_mean_size": null, "mean_absolute_difference_in_changes_between_members_as_percent_of_their_mean_size": 66.7}, "PBEsol against r²SCAN+rVV10": {"on_each_member's_sign": {"agree": 1, "disagree": 0, "too_close_to_tell": 4}, "on_each_pair's_order": {"agree": 6, "disagree": 0, "too_close_to_tell": 4}, "mean_difference": 0.058, "mean_absolute_difference_as_percent_of_the_mean_size": null, "mean_absolute_difference_in_changes_between_members_as_percent_of_their_mean_size": 15.2}}}, {"quantity": "heaped less flat, for the whole cluster (positive if flat is lower), in eV", "methods_and_checks": ["Slab DFT in our DFT code, on the lowest flat and heaped clusters that a search with learned potentials and DFT found. Each semilocal method relaxed those, and any hybrid's or VASP's values are single points. A positive binding is a gain. One that breaks or much stretches a bond of the slab counts as reacted, and is used only where no other was found, or where most clusters react. A cluster is heaped if an atom sits on top of others, or stands over 1.2 Å above one and clearly further from the slab, so an upright one counts. Any other is called flat, and can be tilted, puckered or even three-dimensional. Either may be a saddle. This method missed our own marks against measurements. In r²SCAN+rVV10, dimers' binding on metals had a median error of 47% (0.09 eV; always guessing the measured median gives 34%), too strong in 6 of 14, with the right sign in 10 of 11 changes over 0.1 eV. Lone atoms' binding, nearly all on metals, had a median error of 26% (0.53 eV; always guessing the measured median gives 15%), too strong in 21 of 26, with the right sign in 48 of 62 changes over 0.1 eV. Whether the flat cluster of six is the lower gave the observed wetting in 50 of 59 pairs, and wrongly said 'wets' in 9 and 'does not wet' in 0, while guessing that metals alone are wetted gets 50. No nitride, silica or passivated face was among these. The search can miss a form's lowest cluster, and the slab, its mesh or a sheet's cell can be too small. A search of twice the effort from another seed, on 25 random pairs whose surface mostly stays intact, ended over 0.1 eV lower for 8 of 129 structures and as much higher for 1 (by at most 1.2 eV, or 11% of that one's binding against free atoms). It found 6 forms that the first hadn't, and missed 3. With a denser mesh (and a metal one layer thicker) or a wider sheet, the binding per atom of 12 clusters of four against free atoms moved by at most 0.09 eV (2%). Heaped less flat moved by at most 0.11 eV (10% of its mean size), but for one case whose new search missed the lowest heap, by 2.0 eV."], "members": [{"member": "4 atoms", "note": "Its own record lists doubts.", "r²SCAN+rVV10": 0.8, "RPBE": 0.4, "PBEsol": 0.69}, {"member": "5 atoms", "note": "Its own record lists doubts.", "r²SCAN+rVV10": 0.73, "RPBE": 0.43, "PBEsol": 0.67}, {"member": "6 atoms", "note": "Its own record lists doubts.", "r²SCAN+rVV10": 0.67, "RPBE": 0.48, "PBEsol": 0.66}], "agreement": {"margin": 0.05, "all methods": {"on_each_member's_sign": {"agree": 3, "disagree": 0}, "on_each_pair's_order": {"agree": 0, "disagree": 1, "too_close_to_tell": 2}}, "RPBE against r²SCAN+rVV10": {"on_each_member's_sign": {"agree": 3, "disagree": 0}, "on_each_pair's_order": {"agree": 0, "disagree": 1, "too_close_to_tell": 2}, "mean_difference": -0.297, "mean_absolute_difference_as_percent_of_the_mean_size": 40.5, "mean_absolute_difference_in_changes_between_members_as_percent_of_their_mean_size": 161.5}, "PBEsol against r²SCAN+rVV10": {"on_each_member's_sign": {"agree": 3, "disagree": 0}, "on_each_pair's_order": {"agree": 0, "disagree": 0, "too_close_to_tell": 3}, "mean_difference": -0.06, "mean_absolute_difference_as_percent_of_the_mean_size": 8.2, "mean_absolute_difference_in_changes_between_members_as_percent_of_their_mean_size": 76.9}}}]}